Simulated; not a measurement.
{"material": "R-3m MoB₂(10-11) on P-3m1 GeSb₄Te₇(0001)", "family": "metals on semiconductors and insulators", "design": {"substrate": "GeSb4Te7", "film": "MoB2", "fit": 1}, "method": "Our DFT code. r²SCAN+rVV10 with PAW at 480 eV and a dipole correction, on two stoichiometric slabs that meet at one interface, in vacuum. A metal's slab is about 12 Å thick, and another's about 18 to 22 Å, or less in the densest crystals. The learned potential PET-MAD, with D3, thins the strained film, relaxes each slab's far face, and searches the placings of a few stored endings. It moves a magnetic metal, and some other magnets, only as a whole, and those thin as a usual metal does. For up to three pairs of endings, DFT then relaxes up to 6 Å on each side of the interface, with the rest of the film rigid, and the same atoms of each slab alone. The values are those of the pair with the highest work of separation less the cost of its two cuts, which is the potential's less what the bare slabs gain in DFT. Band edges are the unstrained bulk crystals' in HSE06, plus spin–orbit shifts from r²SCAN in VASP where an element is as heavy as Cu (in a magnet, only with Se, Br, Te or I). They are lined up by the atoms' potentials in each slab's middle, and followed to the interface along any field there. Where a metal's carriers enter r²SCAN's own bands, they are read just behind the relaxed atoms. The crystals were relaxed once beforehand in VASP's r²SCAN+rVV10, and PET-MAD ranked their faces.", "check_against_measurements": {"summary": "The barriers were compared with published measurements on 249 pairs, whatever face was measured and with a pair's two barriers related by its measured gap, and were 0.45 eV off for electrons and 0.53 for holes (root mean square), with the largest misses on wide gaps. Their differences between two substrates under one metal beat predicting none, though for electrons only narrowly without the gaps of over 5 eV, but those between two metals on one substrate didn't: they were 0.44 eV off against 0.38, though 70% of those measured at 0.2 eV or more had the right sign. The works were compared with those of 62 pairs, mostly from liquid drops on ceramics or glass and then raised by 28% (the median by which the solid metals' calculated surface energies exceed their liquids' measured surface tensions), and were 0.76 J/m² too high on average, most of all on nitrides, SiC and diamond, and their differences were worse than predicting none (1.04 against 0.54 J/m²). The dipole is unchecked. Where two metals' barriers were calculated to differ by 0.65 eV or more, the measured difference was typically a third of that, so a ranking of metals is the calculation's, and may not hold in real contacts. The 25 electron barriers that were calculated at 0.6 eV or less, with 1.5 eV or more for holes, were 0.5 eV too low on average. About a fifth of the library was added after this comparison: most of its magnets, ordered alloys and semimetals, every crystal of over 24 atoms, and those with Pr, Nd or a noble gas. Eleven electron barriers with those metals, seven of them Cr's, were then 0.77 eV off, or 0.43 without Cr on BN, which was 2.2 eV too low. Three more were stopped unfinished.", "properties": {"electron barrier": {"bar": "missed, with an error in a change of substrate of 0.63 eV, against a bar of 0.40 and 1.31 for predicting no change", "least_change_taken_as_resolved": "0.65 eV"}, "hole barrier": {"bar": "missed, with an error in a change of substrate of 0.80 eV, against a bar of 0.40 and 1.71 for predicting no change", "least_change_taken_as_resolved": "0.8 eV"}}, "failed": {"a barrier's change between two metals on one substrate": "an error of 0.44 eV, against a bar of 0.40 and 0.38 for predicting no change", "work of separation": "an error in a change of 1.04 J/m², against a bar of 0.45 and 0.54 for predicting no change"}}, "known_limit": "Against measurements of liquid metals on crystals with a gap, this method's works of separation did worse than predicting no change. They are those of ideal, clean faces, and can be many times the measured ones, above all on diamond, SiC and nitrides.", "no_result": "The band edges of bulk GeSb₄Te₇ couldn't be calculated, so no DFT was run on the interface. The electrons did not reach self-consistency.", "run_times": ["r²SCAN+rVV10 potentials and edges of a bulk crystal in our DFT code (12 atoms): 17 s on 16 vCPUs (AMD EPYC).", "HSE06 band edges of a bulk crystal in our DFT code (12 atoms): 36 s on 16 vCPUs (AMD EPYC).", "a step, with no result: 393 s on 16 vCPUs (AMD EPYC).", "structure search with the learned potential PET-MAD and D3 (234 atoms): 1,011 s on 16 vCPUs (AMD EPYC)."]}